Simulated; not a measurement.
{"formula": "RbHg2F8", "space_group": "P-1", "property": "orbital make-up of the electronic states", "method": {"name": "r²SCAN, with Löwdin's projections of the states", "program": "our DFT code", "known_error": "In our tests on 61 crystals, our DFT code and VASP agreed within 0.05 eV on a centre and 1 point on a share nine times in ten, but another choice of orbitals often changes a share by 10 to 60% of itself, and typically moves a centre by 0.1 eV, or by 0.3 for an early metal's d and 0.7 for a metal's p."}, "notes": ["Our DFT code projects the states on free atoms' orbitals, made orthogonal by Löwdin's method, and our own script averages over energy, so counts and shares are approximate.", "A shell's centre is the mean energy of the middle 80% of its filled states, over all its element's atoms, and its marks are the means around their 10% and 90% points. Its count includes its share of the bonds, so a formally empty shell has one too.", "What a shell has below the lowest energy that is counted, as in the 2s bands of N, O and F, is left out, so its count can be short.", "Energies are from the Fermi level, and states are counted down to −12 eV, or −17 for Rb 4p and Hg 5d. A shell may have gaps between its marks, so its centre is a mean and needn't be a level. Weight in a distant band can pull a mark far out, and the centre too.", "Densities of states are of both spins, and are converged to about 5%, except beside narrow peaks and in dips. Those at the Fermi level are averaged over about 0.1 eV, so beside a steep edge they take in its tail.", "The empty d shell of Rb isn't projected on, though those of Ca, Sr and Ba are. So the other atoms' figures take in part of that weight, and can read up to about a fifth higher than they would beside one of those three.", "The rest of the states lies in shells that aren't named, such as most elements' outer s, or in no orbital, as between the atoms. Most metals' empty p shells aren't projected on, so their neighbours' counts and shares take in part of that weight.", "These states are calculated without spin–orbit coupling, which would split Hg 5d and Rb 4p.", "The remaining notes are on the crystal's structure and ground state.", "Without a U, r²SCAN can turn an insulating oxide or halide with moments into a metal.", "r²SCAN can give a metal moments that are too large, or that the real one lacks, and can choose the wrong order."], "caution": "The crystal's structure or ground state is in some doubt; see the notes after the results.", "values": {"filled_shells": {"Rb 4p": {"electrons_per_atom": 6.0, "centre_eV": -7.85, "lower_mark_eV": -8.0, "upper_mark_eV": -7.4}, "Hg 5d": {"electrons_per_atom": 9.3, "centre_eV": -6.37, "lower_mark_eV": -7.6, "upper_mark_eV": -2.9}, "F 2p": {"electrons_per_atom": 5.6, "centre_eV": -2.93, "lower_mark_eV": -5.9, "upper_mark_eV": -1.8}}, "states_at_the_fermi_level_per_eV_per_atom": 0.36, "mean_states_per_eV_per_atom_in_ranges_from_the_fermi_level": {"−1.5 to 0 eV": 0.061, "−0.3 to 0 eV": 0.28, "0 to 0.3 eV": 0.33, "0 to 1.5 eV": 0.18}, "shares_at_the_fermi_level_percent": {"F 2p": 67, "Hg 5d": 32, "the rest": 2}, "states_at_the_fermi_level_per_eV_per_atom_of_its_element": {"Hg 5d": 0.63, "F 2p": 0.33}}, "structure": {"cell": {"a": 4.486, "b": 6.557, "c": 6.754, "alpha": 61.72, "beta": 86.75, "gamma": 85.52}, "sites": [["Rb", "1a", 0, 0, 0], ["Hg", "2i", 0.425, 0.3363, 0.3121], ["F", "2i", 0.0647, 0.2694, 0.508], ["F", "2i", 0.2215, 0.5997, 0.8959], ["F", "2i", 0.4028, 0.0417, 0.2959], ["F", "2i", 0.4435, 0.6528, 0.2804]], "relaxed_in": "r²SCAN", "starting_structure": "a guess, made by putting other elements into another crystal's structure, and relaxing or resizing it with learned potentials"}, "ground_state": {"method": "r²SCAN", "program": "our DFT code", "energy_above_hull_meV_per_atom": 0, "magnetic_order": "antiferromagnetic", "kind_of_order_is_decided_in_this_method": false}, "notes_on_the_results": {"notes": ["Within 1.5 eV of the Fermi level the density of states, per eV and atom and averaged over about 0.1 eV, is highest (0.41) at +0.55 eV. It stays above half of that from −0.23 to +0.83 eV. Within 1.5 eV of the Fermi level it is lowest (0.000) at the upper end of that range.", "The remaining notes are on the crystal's structure and ground state.", "The crystal's relaxation began in space group P1 with 11 atoms in the primitive cell, and ended within 0.03 Å of the higher symmetry of space group P-1.", "Learned potentials relaxed some other structures of this formula and put them higher, and DFT didn't calculate them, so one may still be lower.", "The magnetic order is undecided, since the lowest states are too close to rank with confidence.", "The ground state's Fermi level lies about 0.3 eV above a gap of about 1.2 eV, with 2 electrons between them for every 22 atoms."]}, "run_times": {"this_property": ["Our DFT code, r²SCAN single point with density of states (22 atoms, 144 k-points, 900-point k-mesh for the density of states, spin-polarised): 2.0 min on 16 vCPUs (AMD EPYC)."]}}